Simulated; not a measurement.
{"title": "Ordered monolayers of R–SO₃H (R = 1H,1H,2H,2H-perfluorodecyl) on bare GaN(10-10)", "method": "Plane-wave PAW DFT in VASP 6.6.1, at 0 K with no vibrations. rev-vdW-DF2 relaxed the structures, and r²SCAN+rVV10, optB88-vdW and BEEF-vdW are single points on those. The three vdW-DFs use VASP's recommended PAW datasets at 500 eV, and r²SCAN+rVV10 harder ones at 600 eV. The single points have real-space projectors, a dipole correction and on a metal a finer mesh of k-points than the relaxations. Smearing is Gaussian, of 0.15 eV on a metal and otherwise 0.03, and energies are extrapolated to none. At each density, rigid molecules with extended chains were packed from random starts, the learned potential PET-MAD-S with D3 relaxed and varied the best of those, and DFT relaxed the lowest few. The free molecule is the lowest of up to four conformers, with its chain extended. A second search on the potential began from the lowest arrangements of the heads and their protons that it had found with ethyl tails.", "known_errors": "This kind of calculation missed our marks against measured monolayers, each of which was compared at its measured density, or else at the one with the lowest energy per molecule. For 33 layers the change of work function was off by 0.5 to 0.6 eV (69 to 87%, by the functional), mostly too negative, which is about as poor as guessing one value. Only 8 of those were measured from a clean face, and there rev-vdW-DF2 was off by 0.4 eV (56%). The tilts of 22 were off by 23° (109%), mostly too large. The thicknesses of 13 were off by 18%, and the densities of 18 by 19%, both mostly too small. The energies are unchecked. A second, harder search of 55 random layers found a packing over 0.1 eV lower for 3 of them, by up to 0.3 eV (16%). It moved their changes of work function, which depend strongly on the packing, by about 0.14 eV (12%) on average, and by up to 1.6 eV. Finer k-points moved 16 layers' energies by at most 0.02 eV (0.3% on average). The layer is a perfect crystal with at most three molecules in its cell, on a flat face. So small a cell can space the heads unevenly, which overstates a layer's crowding. A real layer has disordered chains, domains and pinholes, and may rebuild the face, as thiolates do on Cu, Ag and Au by binding adatoms. The search started from the stated form of the head, with acidic protons free to move, so another form may be lower. No barrier to forming the layer, or to its falling apart, was calculated. The energies leave out the entropy that a gas loses on binding, and any solvent, so they don't by themselves say which density forms. ", "face": {"name": "bare GaN(10-10)", "made": "The slab was cut from the bulk crystal, with 4 bilayers and a bare, relaxed back. The lowest 2 are held. It keeps the lattice constants of r²SCAN+rVV10, and was relaxed again in each layer's own cell."}, "molecule": {"formula": "C₁₀H₅F₁₇O₃S", "smiles": "OS(=O)(=O)CCC(F)(F)C(F)(F)C(F)(F)C(F)(F)C(F)(F)C(F)(F)C(F)(F)C(F)(F)F", "R": "1H,1H,2H,2H-perfluorodecyl"}, "equation": "R–SO₃H → RSO₃* + H*", "notation": "* marks what is on the face, and a negative energy is downhill from the clean face and the gas. The H* is on one of the face's anions. A tilt is from the face's normal, and the thickness runs from the clean face's highest atom to each molecule's highest, both other than H, and is averaged over the cell's molecules. The change of work function is that of the vacuum level over the face, against that under the slab. It leaves out band bending.", "layers": [{"molecules_per_nm²": 3.04, "area_per_molecule_Å²": 32.9, "molecules_in_the_cell": 1, "k_points": "3×3", "energy_of_the_equation_per_molecule_eV": {"rev-vdW-DF2": -4.48, "r²SCAN+rVV10": -4.96, "optB88-vdW": -5.12, "BEEF-vdW": -4.49}, "energy_per_area_in_rev-vdW-DF2_eV_per_nm²": -13.6, "change_of_work_function_eV": {"rev-vdW-DF2": 0.36, "r²SCAN+rVV10": 0.43, "optB88-vdW": 0.37, "BEEF-vdW": 0.47}, "tilt_of_each_tail_degrees": [39], "thickness_Å": 13.6, "gauche_bonds_within_the_cell's_tails": 0, "each_molecule's_bonds_to_the_face_Å": ["O–Ga 1.99, O–Ga 2.02"], "packings_relaxed_with_the_potential": 240, "DFT's_other_packings_above_it_eV_per_molecule": [0.08, 0.15]}, {"molecules_per_nm²": 2.43, "area_per_molecule_Å²": 41.1, "molecules_in_the_cell": 2, "k_points": "1×3", "energy_of_the_equation_per_molecule_eV": {"rev-vdW-DF2": -4.39, "r²SCAN+rVV10": -4.92, "optB88-vdW": -5.01, "BEEF-vdW": -4.26}, "energy_per_area_in_rev-vdW-DF2_eV_per_nm²": -10.7, "change_of_work_function_eV": {"rev-vdW-DF2": -0.09, "r²SCAN+rVV10": -0.03, "optB88-vdW": -0.08, "BEEF-vdW": 0.01}, "tilt_of_each_tail_degrees": [54, 50], "thickness_Å": 11.3, "gauche_bonds_within_the_cell's_tails": 1, "each_molecule's_bonds_to_the_face_Å": ["O–Ga 1.97, O–Ga 2.09", "O–Ga 1.98, O–Ga 2.01"], "packings_relaxed_with_the_potential": 480, "DFT's_other_packings_above_it_eV_per_molecule": [0.03, 0.1]}, {"molecules_per_nm²": 2.03, "area_per_molecule_Å²": 49.3, "molecules_in_the_cell": 1, "k_points": "2×3", "energy_of_the_equation_per_molecule_eV": {"rev-vdW-DF2": -4.45, "r²SCAN+rVV10": -4.98, "optB88-vdW": -5.04, "BEEF-vdW": -4.33}, "energy_per_area_in_rev-vdW-DF2_eV_per_nm²": -9.0, "change_of_work_function_eV": {"rev-vdW-DF2": 0.45, "r²SCAN+rVV10": 0.51, "optB88-vdW": 0.46, "BEEF-vdW": 0.52}, "tilt_of_each_tail_degrees": [57], "thickness_Å": 10.1, "gauche_bonds_within_the_cell's_tails": 0, "each_molecule's_bonds_to_the_face_Å": ["O–Ga 1.95, O–Ga 2.00"], "packings_relaxed_with_the_potential": 236, "DFT's_other_packings_above_it_eV_per_molecule": [0.07, 0.09]}], "between_the_densities": {"molecules_per_nm²_with_the_lowest_energy_per_molecule": {"rev-vdW-DF2": 3.04, "r²SCAN+rVV10": 2.03, "optB88-vdW": 3.04, "BEEF-vdW": 3.04}, "one_density_is_within_0.05_eV_of_the_lowest_in_every_method": true, "energy_of_each_added_molecule_eV": {"from 2.03 to 2.43 per nm²": {"rev-vdW-DF2": -4.1, "r²SCAN+rVV10": -4.6, "optB88-vdW": -4.9, "BEEF-vdW": -3.9}, "from 2.43 to 3.04 per nm²": {"rev-vdW-DF2": -4.9, "r²SCAN+rVV10": -5.1, "optB88-vdW": -5.6, "BEEF-vdW": -5.4}}, "note": "An added molecule's energy is a small difference between two layers, which magnifies their errors several times."}, "structure_of_one_layer": {"molecules_per_nm²": 3.04, "cell_Å": [[0.323, 6.063, 0.0], [-5.261, 3.032, 0.0], [0.0, 0.0, 42.0]], "atoms_Å": ["Ga -1.15 5.45 1.25 held", "N -2.00 7.02 1.00 held", "Ga -1.23 2.26 1.80 held", "N -2.16 3.97 1.88 held", "Ga -0.01 0.02 3.78 held", "N -0.94 1.72 3.73 held", "Ga -5.10 6.06 4.62 held", "N -0.77 4.75 4.65 held", "Ga -3.86 3.79 6.52", "N -4.79 5.51 6.49", "Ga -3.71 6.82 7.43", "N -4.64 8.53 7.43", "Ga -2.52 4.52 9.32", "N -3.41 6.25 9.34", "Ga -2.67 1.62 10.10", "N -3.57 3.24 10.23", "Ga -3.94 3.93 1.25 held", "N -4.80 5.51 1.00 held", "Ga -3.70 6.81 1.80 held", "N -4.62 8.52 1.88 held", "Ga -2.48 4.57 3.78 held", "N -3.40 6.27 3.73 held", "Ga -2.31 7.58 4.62 held", "N -3.56 3.23 4.65 held", "Ga -1.08 5.32 6.51", "N -2.01 7.03 6.50", "Ga -1.24 2.29 7.40", "N -2.16 4.01 7.44", "Ga -4.89 9.12 9.31", "N -0.93 1.71 9.24", "Ga 0.12 3.02 10.14", "N -0.76 4.74 10.15", "O -0.06 2.58 12.07", "S -1.04 1.71 12.83", "O -1.96 0.98 11.88", "O -0.39 0.82 13.75", "C -2.14 2.84 13.68", "C -1.44 3.65 14.76", "C -2.46 4.54 15.46", "F -2.93 5.50 14.58", "F -3.56 3.79 15.84", "C -1.92 5.25 16.73", "F -1.50 4.27 17.60", "F -0.83 6.00 16.38", "C -2.95 6.18 17.48", "F -3.33 7.17 16.61", "F -4.05 5.44 17.81", "C -2.39 6.86 18.78", "F -1.32 7.63 18.44", "F -1.98 5.88 19.64", "C -3.44 7.76 19.53", "F -4.52 6.99 19.88", "F -3.86 8.74 18.68", "C -2.90 8.45 20.84", "F -2.50 7.47 21.72", "F -1.81 9.21 20.52", "C -3.94 9.36 21.57", "F -5.04 8.63 21.90", "F -4.31 10.37 20.74", "C -3.42 10.02 22.90", "F -3.17 9.08 23.84", "F -2.30 10.74 22.68", "F -4.39 10.85 23.36", "H -2.60 3.46 12.89", "H -2.92 2.18 14.10", "H -0.98 2.98 15.51", "H -0.65 4.31 14.35", "H -0.91 5.04 11.13"]}, "run_times": ["rev-vdW-DF2 relaxation of a molecule in VASP, with the learned potential PET-MAD-S choosing the steps, 3 runs (36 atoms): 554 to 1,291 s each on 32 vCPUs (AMD EPYC).", "single points of a molecule in VASP, in rev-vdW-DF2, optB88-vdW, BEEF-vdW (36 atoms): 1,272 s on 32 vCPUs (AMD EPYC).", "single points of a molecule in VASP, in r²SCAN+rVV10 (36 atoms): 409 s on 32 vCPUs (Intel Xeon).", "search over packings with the learned potential PET-MAD-S and D3, 12 runs (44 to 84 atoms): 156 to 461 s each on 16 vCPUs (AMD EPYC, Intel Xeon).", "rev-vdW-DF2 relaxation in VASP, with the learned potential PET-MAD-S choosing the steps, 12 runs (68 to 152 atoms): 463 to 2,060 s each on 32 vCPUs (AMD EPYC, Intel Xeon).", "rev-vdW-DF2 relaxation in VASP, with the learned potential PET-MAD-S choosing the steps, 5 runs (32 to 48 atoms): 454 to 883 s each on 16 vCPUs (AMD EPYC).", "single points in VASP, in rev-vdW-DF2, optB88-vdW, BEEF-vdW, 4 runs (68 to 152 atoms): 394 to 2,295 s each on 32 vCPUs (AMD EPYC, Intel Xeon).", "single points in VASP, in r²SCAN+rVV10, 6 runs (32 to 152 atoms): 964 to 8,413 s each on 32 vCPUs (AMD EPYC, Intel Xeon).", "single points in VASP, in rev-vdW-DF2, with spin, 3 runs (68 to 152 atoms): 563 to 2,481 s each on 32 vCPUs (AMD EPYC).", "single points in VASP, in rev-vdW-DF2, optB88-vdW, BEEF-vdW, 2 runs (32 to 48 atoms): 1,254 to 1,532 s each on 16 vCPUs (AMD EPYC).", "search over packings with the learned potential PET-MAD-S and D3, 6 runs (104 to 152 atoms): 726 to 2,045 s each on 32 vCPUs (AMD EPYC)."]}